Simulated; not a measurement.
{"title": "Y dissolved in Ti₃SiC₂", "series": ["Guests in Ti₃SiC₂, on the Si site", "Guests in Ti₃SiC₂, on the Ti site", "Y in conducting carbides, on a metal's site", "Y in conducting carbides, on a non-metal's site"], "method": "Plane-wave PAW DFT in our DFT code, in a neutral periodic cell of the ideal crystal, of fixed size, at 0 K, with no zero-point energy or spin–orbit coupling. The learned potential PET-OMat-S 1.0 proposed starting structures, and gives none of the values. r²SCAN relaxed them with quicker settings: a 2×2×2 k-mesh, a smearing of 0.2 eV, coarser grids, larger cores for a host's late metals, and plane waves that fade out around 390 eV. r²SCAN's energies are single points at those structures, on a 6×6×4 mesh (interpolated from a coarser one) with that cutoff at 390 eV and a search for lower electronic and magnetic states, and are extrapolated from a smearing of 0.1 eV to none. PBEsol, RPBE and optB86b-vdW gave single points on the coarse mesh, with spin only where r²SCAN has moments and with those structures stretched to each one's own lattice, and take r²SCAN's correction for the mesh.", "definitions": "A solution energy is that of putting one guest atom in the crystal, and is positive where that costs energy. The guest comes from hexagonal close-packed Y. A removed host atom joins its own pure element (hexagonal close-packed Ti; diamond-cubic Si; diamond), so energies for different sites aren't for one equilibrium. A relaxation volume is by how much the defect would swell the crystal at a fixed shape (which the bulk modulus also assumes), from the cell's pressure. The strain energy is roughly what that swelling would take off the solution energy, and hasn't been taken off.", "known_errors": "These solution energies haven't been checked against measurements. In tests, a final mesh 1.6 times as dense moved 9 solution energies by 0.03 eV on average (0.9% of their size, and 0.06 eV at most). Cells of twice the size moved 15 solution energies by 0.05 eV on average (1.4% of their size, and 0.19 eV at most). VASP in our DFT code's place moved 9 solution energies by 0.01 eV on average (0.3% of their size, and 0.03 eV at most).", "host": {"name": "Ti₃SiC₂", "structure": "layered MAX phase", "space_group": "P6_3/mmc (194)", "r²SCAN lattice constants, Å": [3.067, 3.067, 17.681], "r²SCAN bulk modulus, GPa": 193, "supercell": "192 sites, at least 12.27 Å from their images", "formation energy, eV per atom": {"r²SCAN": -0.97, "PBEsol": -0.93, "RPBE": -0.86, "optB86b-vdW": -0.93}, "r²SCAN mean Bader charges, e": {"Ti": 1.62, "Si": -1.04, "C": -1.92}}, "sites": {"on the Ti site": {"solution energy, eV": {"against pure Ti": {"r²SCAN": 1.65, "PBEsol": 1.83, "RPBE": 1.62, "optB86b-vdW": 1.7}}, "agreement": "r²SCAN, PBEsol, RPBE and optB86b-vdW put it from 1.62 to 1.83 eV, a spread of 13% of r²SCAN's value.", "in r²SCAN": {"guest's nearest atoms' distances, Å": {"C": [2.36, 2.36, 2.37], "Si": [2.85, 2.85, 2.86]}, "guest's Bader charge, e": 1.64, "guest's Bader volume, Å³": 13.3, "guest's moment, μB": 0.0, "relaxation volume, Å³": 12.4, "those distances in the perfect crystal, Å": {"C": [2.09, 2.09, 2.09], "Si": [2.7, 2.7, 2.7]}, "guest's distance from the site, Å": 0.37, "largest move of a host atom, Å": 0.53, "strain energy of the fixed cell, eV": 0.04, "atoms around the guest (x y z from it, Å)": "C 1.59 0.92 1.48; C 0.00 -1.84 1.48; C -1.60 0.92 1.48; Si -0.01 2.28 -1.71; Si -1.97 -1.13 -1.71; Si 1.99 -1.15 -1.71; Ti 1.54 -2.70 0.41; Ti 3.11 0.01 0.41; Ti -1.55 -2.70 0.41; Ti 1.56 2.69 0.41; Ti -3.11 0.01 0.41; Ti -1.57 2.69 0.41; Ti 1.53 -0.88 2.74; Ti -1.53 -0.88 2.74; Ti 0.00 1.77 2.74", "each Wyckoff site's energy over the lowest, with the quicker settings, eV": [["2a", 1.41], ["4f", 0.0]]}}, "on the Si site": {"solution energy, eV": {"against pure Si": {"r²SCAN": 2.12, "PBEsol": 2.18, "RPBE": 2.14, "optB86b-vdW": 2.03}}, "agreement": "r²SCAN, PBEsol, RPBE and optB86b-vdW put it from 2.03 to 2.18 eV, a spread of 7% of r²SCAN's value.", "in r²SCAN": {"guest's nearest atoms' distances, Å": {"Ti": [2.8, 2.8, 2.81, 2.81, 2.81, 2.81], "Si": [3.04, 3.04, 3.04, 3.04, 3.05, 3.05], "C": [3.64, 3.64]}, "guest's Bader charge, e": 0.74, "guest's Bader volume, Å³": 17.1, "guest's moment, μB": 0.0, "relaxation volume, Å³": 10.1, "those distances in the perfect crystal, Å": {"Ti": [2.7, 2.7, 2.7, 2.7, 2.7, 2.7], "Si": [3.07, 3.07, 3.07, 3.07, 3.07, 3.07]}, "guest's distance from the site, Å": 0.0, "largest move of a host atom, Å": 0.12, "strain energy of the fixed cell, eV": 0.03, "atoms around the guest (x y z from it, Å)": "Ti 0.00 -1.82 -2.13; Ti 0.00 -1.82 2.13; Ti 1.58 0.92 -2.13; Ti 1.58 0.92 2.13; Ti -1.59 0.92 -2.13; Ti -1.59 0.92 2.13; Si -1.43 -2.68 0.00; Si 1.43 -2.69 0.00; Si 1.61 2.59 0.00; Si 3.04 0.11 0.00; Si -1.62 2.58 0.00; Si -3.05 0.11 0.00"}}}, "run_times": ["r²SCAN relaxation of the perfect supercell, in our DFT code (192 atoms): 189 s on 16 vCPUs (AMD EPYC).", "r²SCAN single points at the full cutoff, on the fine mesh with a search for lower electronic states, and on the coarse mesh, in our DFT code (192 atoms): 1,131 s on 32 vCPUs (AMD EPYC).", "single points in PBEsol, RPBE, optB86b-vdW, in our DFT code (192 atoms): 349 s on 8 vCPUs (AMD EPYC).", "relaxations of a reference crystal or molecule in each functional, in our DFT code, 10 runs (2 to 12 atoms): 4 to 38 s each on 8 vCPUs (AMD EPYC, Intel Xeon).", "a search for single sites' forms with the learned potential PET-OMat-S 1.0, which only proposes structures, 2 runs (192 atoms): 104 to 164 s each on 4 vCPUs (AMD EPYC).", "r²SCAN relaxations of one site, in our DFT code, 2 runs (192 atoms): 227 to 557 s each on 8 vCPUs (AMD EPYC 9755).", "r²SCAN single points at the full cutoff, on the fine mesh with a search for lower electronic states, and on the coarse mesh, in our DFT code, 2 runs (192 atoms): 52 to 59 s each on one H100.", "single points in PBEsol, RPBE, optB86b-vdW, in our DFT code, 2 runs (192 atoms): 13 s each on one H100."]}